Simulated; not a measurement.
{"formula": "Fr2In3", "space_group": "I4/mmm", "property": "relaxed structure and formation energy", "method": {"name": "r²SCAN", "program": "dft", "known_error": "On alloys and other crystals with few anions or none in our tests, it missed measured formation enthalpies by 0.05 eV per atom and volumes by 1.5% on average."}, "notes": ["A learned potential took the relaxation's first steps, and DFT finished it. No distortion of lower symmetry was looked for, except any that an order of spins or orbitals brings, so the crystal may be unstable against one.", "The values with spin–orbit coupling rest on a further run, with no atom moved. All the others leave it out.", "The hull is built from a list of measured and predicted phases of these elements, in the same method. Most of those were relaxed by a learned potential and then loosely by DFT, which in a few left the potential's cell as it was.", "A label such as Fr1 counts that element's sites, in the structure's order.", "Our list of phases has no other structure of this formula, so none was compared.", "Nearly all the compounds of Fr from which the hull is built are copies of like elements' compounds, so a missing competing phase is likelier than usual.", "Francium has no stable isotope, so this crystal is radioactive."], "caution": "Some of these results are doubtful; see the notes after them.", "values": {"formation_energy_eV_per_atom": -0.258, "energy_above_hull_meV_per_atom": 0, "band_gap_eV": 0.0, "states_at_fermi_level_per_eV_per_atom": 0.06, "unenhanced_sommerfeld_coefficient_mJ_per_K2_per_mol_of_atoms": 0.15, "density_g_per_cm3": 6.21, "volume_Å3_per_atom": 42.26, "magnetic_order": "none", "formation_energy_with_spin_orbit_eV_per_atom": -0.266, "band_gap_with_spin_orbit_eV": 0.0, "states_at_fermi_level_with_spin_orbit_per_eV_per_atom": 0.06, "dimensions_of_bonding": 3, "is_polar": false, "nearest_neighbours_Å": {"In–In": 2.88, "Fr–Fr": 3.88, "Fr–In": 4.02}, "neighbours": {"Fr1": "8 In (4 at 4.02 and 4 at 4.54 Å) and 4 Fr at 4.23 Å", "Fr2": "5 Fr (1 at 3.88 and 4 at 4.23 Å) and 9 In (8 at 4.25 and 1 at 4.34 Å)", "In1": "4 In at 3.12 Å and 5 Fr (4 at 4.02 and 1 at 4.34 Å)", "In2": "5 In (1 at 2.88, 2 at 2.92 and 2 at 3.12 Å) and 6 Fr (4 at 4.25 and 2 at 4.54 Å) [1 more In at 4.13 Å]"}, "lowest_mixture_of_other_formulas": [{"formula": "Fr8In11", "space_group": "R-3c", "share_of_atoms": 0.877, "formation_energy_eV_per_atom": -0.246, "structure_is_by_analogy": true}, {"formula": "FrIn3", "space_group": "I-4m2", "share_of_atoms": 0.123, "formation_energy_eV_per_atom": -0.251, "structure_is_by_analogy": true}], "energy_above_that_mixture_meV_per_atom": -12}, "structure": {"cell": {"a": 7.004, "c": 17.228}, "sites": [["Fr", "4d", 0, 0.5, 0.25], ["Fr", "4e", 0, 0, 0.3873], ["In", "4e", 0, 0, 0.1357], ["In", "8i", 0.2946, 0, 0]], "relaxed_in": "r²SCAN", "before_relaxation": {"source": "a guess, made by putting other elements into another crystal's structure, with its cell estimated from like compounds, by learned potentials and a fit to DFT's volumes", "space_group": "I4/mmm", "cell": {"a": 7.077, "c": 16.957}, "sites": [["Fr", "4d", 0, 0.5, 0.25], ["Fr", "4e", 0, 0, 0.3879], ["In", "4e", 0, 0, 0.14], ["In", "8i", 0.2943, 0, 0]]}}, "notes_on_the_results": {"notes": ["The states at the Fermi level are averaged over about 0.1 eV. Its bands overlap so little that this average may be what gives it most of them, so they and the Sommerfeld coefficient are only rough.", "The formation energy is relative to bcc Fr (a calculated form, as the solid has never been made) and tetragonal In.", "The relaxed crystal is itself among the listed phases, one built by analogy with a form of Cs₂In₃.", "No moments survive from a start with parallel spins.", "It has no gap, as the valence and conduction bands overlap, by at least 0.07 eV.", "With spin–orbit coupling it has no gap, as the valence and conduction bands overlap by at least 0.04 eV. Without it there is none, as they overlap by at least 0.07 eV. The two overlaps come from different k-points, so a change in them needn't all be the coupling's.", "Its bands, in r²SCAN, touch or overlap only slightly, and that functional can close a real gap."]}, "run_times": {"relaxation_and_ground_state": ["The learned potential PET-MAD, first guess at the structure, which DFT may not use (10 atoms): 15 s on 4 vCPUs (AMD EPYC).", "r²SCAN single point, 3 runs (10 atoms, 32 k-points): from 7 s (light settings) to 44 s (spin-polarised) on 4 vCPUs, summing to 67 s.", "r²SCAN relaxation (10 atoms, 75 k-points, 8 steps): 2.8 min on 4 vCPUs (Intel Xeon).", "r²SCAN relaxation (10 atoms, 147 k-points, 4 steps): 32 s on 16 vCPUs (Intel Xeon).", "r²SCAN single point with band energies, 3 runs (10 atoms, 75 k-points): from 38 s (bands at 35 k-points) to 52 s (bands at 36 k-points) on 4 vCPUs (Intel Xeon), summing to 2.2 min.", "r²SCAN single point with band energies (10 atoms, 75 k-points, bands at 185 k-points): 49 s on 16 vCPUs (Intel Xeon).", "r²SCAN single point with density of states (10 atoms, 75 k-points, 600-point k-mesh for the density of states): 17 s on 16 vCPUs (Intel Xeon).", "r²SCAN+SOC single point with density of states (10 atoms, 75 k-points, 600-point k-mesh for the density of states): 3.0 min on 16 vCPUs (Intel Xeon).", "r²SCAN+SOC single point with band energies (10 atoms, 75 k-points, bands at 11 k-points): 1.7 min on 16 vCPUs (Intel Xeon).", "Together these used 2.1 vCPU-hours."]}}